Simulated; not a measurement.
{"formula": "RaPb2O2Te", "space_group": "P2_1/m", "property": "band gap", "method": {"name": "HSE06, without phonons or spin–orbit coupling, but for the values that name the coupling", "program": "dft", "known_error": "In our tests on 56 compounds of Tl, Pb or Bi, HSE06 without spin–orbit coupling missed the measured gap by 0.5 eV on average, and was usually too wide."}, "notes": ["HSE06's band edges were sought on its k-mesh, at points where the ground state's bands lie at or near their edges, and where its own levels pointed to a narrower gap. So a place that symmetry doesn't fix is usually taken from those bands, and is only rough.", "The change that spin–orbit coupling makes to the gap is from HSE06 made self-consistent with it.", "In our tests on 16 gaps under 4 eV, HSE06 with the coupling was 0.2 eV narrower than measured on average, and it can be 1 eV narrower in an ionic crystal.", "Coordinates of k are in the reciprocal axes of the conventional cell.", "The remaining notes are on the crystal's structure and ground state.", "Nearly all the compounds of Ra from which the hull is built are copies of like elements' compounds, so a missing competing phase is likelier than usual."], "values": {"band_gap_eV": 2.16, "gap_type": "indirect", "valence_top_at": "zone-boundary point k = (0, 0.5, 0.5)", "conduction_bottom_at": "near k = (0.3, 0, −0.57)", "least_direct_gap_eV": 2.36, "least_direct_gap_at": "near k = (0.3, 0, −0.57)", "band_gap_with_spin_orbit_eV": 1.96, "least_direct_gap_with_spin_orbit_eV": 2.17}, "structure": {"cell": {"a": 7.271, "b": 6.204, "c": 7.47, "beta": 103.5}, "sites": [["Ra", "2e", 0.1795, 0.25, 0.4331], ["Pb", "2e", 0.0955, 0.25, 0.9104], ["Pb", "2e", 0.6457, 0.25, 0.193], ["O", "4f", 0.1289, 0.5033, 0.7155], ["Te", "2e", 0.6581, 0.25, 0.7771]], "relaxed_in": "r²SCAN+rVV10", "starting_structure": "a guess, made by putting other elements into another crystal's structure, with its cell estimated from like compounds, by learned potentials and a fit to DFT's volumes"}, "ground_state": {"method": "r²SCAN+rVV10", "program": "dft", "energy_above_hull_meV_per_atom": 0, "band_gap_eV": 1.82, "band_gap_with_spin_orbit_eV": 1.63, "magnetic_order": "none"}, "run_times": {"this_property": ["HSE06 single point with band energies (12 atoms, 36 k-points, bands at 9 k-points): 42 s on 32 vCPUs (Intel Xeon).", "HSE06 single point with band energies (12 atoms, 18 k-points, bands at 3 k-points): 42 s on 16 vCPUs (Intel Xeon).", "HSE06+SOC single point with band energies (12 atoms, 18 k-points, bands at 3 k-points): 12 min on 32 vCPUs (Intel Xeon).", "Together these used 6.8 vCPU-hours."]}}